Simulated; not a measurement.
{"formula": "YMgGaGe2", "space_group": "P3m1", "property": "Bader charges", "method": {"name": "r²SCAN, with Bader's analysis of the density", "program": "our DFT code", "known_error": "In our tests on over 100 crystals, our DFT code's and VASP's mean charges of an element differed by 0.01 e in the median, and by about 0.3 e at most, in perchlorates, where our DFT code's match a calculation with all the electrons."}, "notes": ["Sites are numbered by element in the order of the structure's list, and are given only where an element's atoms differ by 0.05 e or more.", "A Bader charge is not an oxidation state: in a salt it's usually smaller, and in an alloy it also counts how the atoms share the space.", "Our own script averages the atoms' charges, and gives any maximum of the density on a bond between two like atoms of a non-metal or metalloid to those atoms.", "Electrons between the atoms, as in an electride, count as an atom's unless the density has a maximum there."], "values": {"mean_charges_e": {"Y": 1.71, "Mg": 1.58, "Ga": 0.1, "Ge": -1.7}, "charges_of_unlike_sites_e": {"Ge1": -1.31, "Ge2": -2.08}, "mean_basin_volumes_Å3": {"Y": 16.6, "Mg": 6.4, "Ga": 20.9, "Ge": 32.4}}, "structure": {"cell": {"a": 4.259, "c": 6.911}, "sites": [["Y", "1a", 0, 0, 0], ["Mg", "1b", "1/3", "2/3", 0.359], ["Ga", "1c", "2/3", "1/3", 0.6199], ["Ge", "1b", "1/3", "2/3", 0.7521], ["Ge", "1c", "2/3", "1/3", 0.2367]], "relaxed_in": "r²SCAN", "starting_structure": "a guess, made by putting other elements into another crystal's structure, and relaxing or resizing it with learned potentials"}, "ground_state": {"method": "r²SCAN", "program": "our DFT code", "energy_above_hull_meV_per_atom": 3, "magnetic_order": "none"}, "run_times": {"this_property": ["Our DFT code, r²SCAN single point with Bader charges (5 atoms, 972 k-points): 20 s on 4 vCPUs (AMD EPYC)."]}}